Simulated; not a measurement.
{"formula": "Cu3GaAl2Se6", "space_group": "C2", "property": "surface energy and band edges", "of": {"face": "(2 2 -1)", "terminations": ["6 Se, with Cu3GaAl2 at 0.81 Å beneath it as cut", "Cu3GaAl2, with 6 Se at 0.81 Å beneath it as cut"]}, "method": {"name": "r²SCAN on a slab", "program": "dft"}, "notes": ["The cut breaks 3.7 Cu–Se (2.41 to 2.43 Å), 2.5 Al–Se (2.41 Å) and 1.2 Ga–Se (2.43 Å) bonds per nm², for the two new faces together.", "The slab's two sides differ, so its energy and stress are their means, and any pair of numbers is in the order of the terminations.", "The slab is bare and stoichiometric. A learned potential (PET-OMat) chose its cut.", "The remaining notes are on the crystal's structure and ground state.", "r²SCAN puts Cu's and Ag's filled d levels too high, so such a compound's gap is typically 0.6 to 1.1 eV too narrow, and can close."], "caution": "Some of these results are doubtful; see the notes after them.", "values": {"mean_surface_energy_J_per_m2": null, "ionisation_energy_eV": null, "electron_affinity_eV": null}, "structure": {"cell": {"a": 7.919, "b": 11.061, "c": 12.521, "beta": 108.43}, "sites": [["Cu", "2a", 0, 0, 0], ["Cu", "2b", 0, 0.2517, 0.5], ["Cu", "4c", 0.1665, 0.5008, 0.3336], ["Cu", "4c", 0.1666, 0.75, 0.8328], ["Ga", "4c", 0.1668, 0.2505, 0.8337], ["Al", "2a", 0, 0.5005, 0], ["Al", "2b", 0, 0.7507, 0.5], ["Al", "4c", 0.1669, 1.0006, 0.3334], ["Se", "4c", 0.0822, 0.6245, 0.1665], ["Se", "4c", 0.0814, 0.8758, 0.6656], ["Se", "4c", 0.0834, 0.3765, 0.6662], ["Se", "4c", 0.0845, 0.1244, 0.1669], ["Se", "4c", 0.25, 0.3762, 0.0013], ["Se", "4c", 0.2495, 0.626, 0.5011]], "relaxed_in": "r²SCAN", "starting_structure": "a guess, made by putting other elements into another crystal's structure, and relaxing or resizing it with learned potentials", "slab": {"atoms": 144, "thickness_A": 19.3, "surface_cell": {"a": 6.8, "b": 23.76, "gamma": 90.0}}}, "ground_state": {"method": "r²SCAN", "program": "dft", "energy_above_hull_meV_per_atom": 1, "magnetic_order": "none"}, "notes_on_the_results": {"notes": ["As cut, the slab has an electric field inside, from a polar cut or from charge that passes between its sides, and it wasn't relaxed. Another termination of this face needn't have one. Such a field tilts a slab's levels, and makes its energy depend on its thickness. So its figures are unreliable, and none is given as a value."], "on_the_method": {"known_error": "None applies, since it gives no value."}}, "run_times": {"this_property": ["The learned potential PET-OMat, first guess at the structure, which DFT may not use (24 atoms): 9 s on 4 vCPUs (AMD EPYC).", "The learned potential PET-OMat, screening and relaxations of candidate slabs, 5 runs: from 54 s (at most 128 atoms, 1 face) to 8.3 min (at most 128 atoms, 16 faces) on 16 vCPUs, summing to 12 min.", "r²SCAN single point, 23 runs: from 21 s (72 atoms, 2 k-points, cell with vacuum) to 13 min (144 atoms, 24 k-points, cell with vacuum) on 16 vCPUs (AMD EPYC), summing to 48 min.", "r²SCAN single point, 8 runs (24 atoms): from 16 s (4 k-points, cell with vacuum) to 58 s (30 k-points) on 4 vCPUs (AMD EPYC), summing to 5.0 min.", "r²SCAN relaxation in a fixed cell, 12 runs (cell with vacuum): from 21 s (24 atoms, 9 k-points, 5 steps) to 4.5 min (120 atoms, 6 k-points, 5 steps) on 16 vCPUs (AMD EPYC), summing to 26 min.", "r²SCAN single point with band energies, 7 runs: from 18 s (24 atoms, 45 k-points, bands at 1 k-point) to 8.2 min (120 atoms, 6 k-points, bands at 17 k-points, cell with vacuum) on 16 vCPUs (AMD EPYC), summing to 32 min.", "r²SCAN single point with band energies (24 atoms, 12 k-points, bands at 1 k-point): 24 s on 4 vCPUs (AMD EPYC).", "HSE06 single point with band energies (24 atoms, 45 k-points, bands at 1 k-point): 63 s on 32 vCPUs (AMD EPYC).", "HSE06 single point, 6 runs (cell with vacuum): from 28 s (24 atoms, 4 k-points) to 2.2 min (72 atoms, 2 k-points) on 16 vCPUs (AMD EPYC), summing to 9.1 min.", "Together these used 35 vCPU-hours.", "These runs were for 7 cuts of its faces together."]}}